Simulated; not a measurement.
{"property": "how strain changes a point defect's energies", "host": "germanium", "formula": "Ge", "defect": "Si on a site of Ge paired with an interstitial H", "symbol": "Si_Ge–H_i", "method": "Plane-wave PAW DFT, in a supercell of 256 sites with one k-point away from Γ, Gaussian smearing of 0.01 eV and no symmetry, at 0 K and without vibrations, dispersion or spin–orbit coupling. Each charge starts from its own lowest site, structure and spin, which a search of many sites, rebonded shapes and random moves had found in r²SCAN and HSE06, without strain and with an older build. HSE06 relaxed the atoms to 0.005 eV/Å without strain, and to 0.01 at each strain of the series. DD-r²SCAN and r²SCAN each moved the atoms again, without strain. Each method has its own lattice and elastic constants, and its cutoff's middle is 510 eV in HSE06, 570 eV in DD-r²SCAN and 570 eV in r²SCAN. DD-r²SCAN is a dielectric-dependent global hybrid on r²SCAN, whose 5.8% of exact exchange is the inverse of r²SCAN's optical permittivity. Each relaxed cell was searched for lower electronic states. A strained one starts from the unstrained structure and magnetic order, so another form may come lower under strain. Dipoles come from the stress less the perfect supercell's, averaged over the defect's own symmetry. Charged formation energies have Kumagai and Oba's correction, with r²SCAN's static permittivity and its slope in the strain. Their dipoles take the band edge's own slope, in place of the program's estimated offset.", "known_error": "Against measurements, and as a share of their mean size, HSE06 missed the volumes of 12 dopants in Si, Ge, GaAs and diamond by 20% on average, the pressure shifts of 16 levels in Si, Ge, GaAs and InP by 19%, and the traceless dipoles of 6 defects in Si and diamond by 26%, with every clear sign right. Most of those levels' shifts are largely the band's own. No other host was checked, and so no oxide or nitride.", "definitions": "Strain and stress are positive in tension. The conventional cell's a lies along x and its b in the plane of x and y, and tensors are listed as xx, yy, zz, yz, xz and xy. The elastic dipole is minus the formation energy's slope in the strain, with the atoms' chemical potentials fixed. The relaxation volume is that energy's slope in the pressure, where 1 Å³ is 6.24 meV/GPa. It's the crystal's change of volume at a fixed number of sites. An atom's listed neighbours are only its nearest, and may leave out bonds that are over about a tenth longer. A charged defect's values depend on where its electrons go, and have the Fermi level tied to the valence band's top unless they name the conduction band. Where a strain splits either edge, dipoles and slopes take its mean, while the series takes the highest valence state and the lowest conduction one. Germanium's gap and conduction edge are taken at L, as in the real crystal, though a method can put Γ lower. Under biaxial strain the crystal is a film on the named plane with a free face, and under uniaxial stress a bar along the named direction with free sides, both by linear elasticity. Slopes are for the printed orientation under each equivalent plane or direction. The series takes at each sign the one that lowers the energy most, as if the defect could turn. Each charge is oriented and turned by itself, so the difference of two charges' printed slopes needn't be a level's.", "notes": ["In this host relaxation volumes, and the slopes that follow from them, depend on the supercell's size. In r²SCAN a larger supercell changed 9 of 13 tested states' relaxation volumes in this host by 12 to 36%."], "host_crystal": {"space_group": "Fd-3m", "a_b_c_Å": {"HSE06": [5.686, 5.686, 5.686], "DD-r²SCAN": [5.667, 5.667, 5.667], "r²SCAN": [5.676, 5.676, 5.676]}, "volume_per_atom_Å3": {"HSE06": 22.98, "DD-r²SCAN": 22.75, "r²SCAN": 22.86}, "bulk_modulus_GPa": {"HSE06": 72, "DD-r²SCAN": 74, "r²SCAN": 72}, "elastic_constants_in_HSE06_GPa": {"C11": 128, "C12": 44, "C44": 68}, "band_gap_eV": {"HSE06": 0.74, "DD-r²SCAN": 0.67, "r²SCAN": 0.43}, "gap_under_pressure_meV_per_GPa": {"HSE06": 51.2, "DD-r²SCAN": 48.4, "r²SCAN": 46.5}, "dipole_to_add_per_unit_charge_for_the_conduction_band_in_HSE06_eV": [3.7, 3.7, 3.7, 0.0, 0.0, 0.0]}, "states": [{"charge": 1, "net_spin_μB": 0, "structure_in_HSE06": {"point_group_within_0.04_Å": "3m", "in_words": "One H lies between the sites, with 1 Si at 1.58 Å and 1 Ge at 1.71 Å. One Si has 1 H at 1.58 Å and 3 Ge at 2.40 Å, and lies 0.38 Å from a site of Ge, which in the perfect crystal has 4 neighbours at a mean 2.46 Å. The host's other largest moves are Ge by 0.44 Å.", "nearest_atoms_Å": ["H 0.45 -0.46 -0.46", "Si -0.45 0.46 0.46", "Ge 1.44 -1.44 -1.44", "Ge -1.70 1.70 -1.18", "Ge -1.70 -1.18 1.70", "Ge 1.18 1.70 1.70"]}, "Bader_charges_and_volumes_in_HSE06": "H -0.62 e and 8.7 Å³; Si +0.57 e and 19.0 Å³", "elastic_dipole_eV": {"HSE06": [4.2, 4.2, 4.2, 1.5, -1.5, -1.5], "DD-r²SCAN": [4.3, 4.3, 4.3, 1.5, -1.5, -1.5], "r²SCAN": [4.3, 4.3, 4.3, 1.5, -1.5, -1.5]}, "relaxation_volume_Å3": {"HSE06": 9.2, "DD-r²SCAN": 9.4, "r²SCAN": 9.6}, "relaxation_volume_with_the_Fermi_level_at_the_conduction_band_Å3": {"HSE06": 17.4, "DD-r²SCAN": 17.2, "r²SCAN": 17.1}, "slopes_of_the_formation_energy": {"meV_per_%_of_biaxial_strain": {"(0 0 1), (0 1 0), (1 0 0)": {"HSE06": -54, "DD-r²SCAN": -57, "r²SCAN": -56}}, "meV_per_%_of_strain_under_uniaxial_stress": {"[1 1 0], [1 0 1], [0 1 -1]": {"HSE06": -11, "DD-r²SCAN": -12, "r²SCAN": -12}, "[1 -1 0], [1 0 -1], [0 1 1]": {"HSE06": -42, "DD-r²SCAN": -43, "r²SCAN": -43}}}}, {"charge": -1, "net_spin_μB": 0, "structure_in_HSE06": {"point_group_within_0.04_Å": "3m", "in_words": "One H lies between the sites, with 1 Si at 1.58 Å. One Si has 1 H at 1.58 Å, 3 Ge at 2.39 Å and 1 Ge at 2.70 Å, and lies 0.54 Å from a site of Ge, which in the perfect crystal has 4 neighbours at a mean 2.46 Å. The host's other largest moves are Ge by 0.30 Å.", "nearest_atoms_Å": ["H -0.46 -0.46 0.46", "Si 0.46 0.46 -0.46", "Ge 2.25 -0.67 0.67", "Ge -0.67 2.24 0.67", "Ge -0.67 -0.67 -2.24", "Ge 2.02 2.02 -2.02"]}, "Bader_charges_and_volumes_in_HSE06": "H -0.67 e and 7.4 Å³; Si +0.88 e and 15.6 Å³", "elastic_dipole_eV": {"HSE06": [0.1, 0.1, 0.1, 0.4, 0.4, -0.4], "DD-r²SCAN": [0.3, 0.3, 0.3, 0.5, 0.5, -0.5], "r²SCAN": [0.2, 0.2, 0.2, 0.6, 0.6, -0.6]}, "relaxation_volume_Å3": {"HSE06": 0.3, "DD-r²SCAN": 0.6, "r²SCAN": 0.4}, "relaxation_volume_with_the_Fermi_level_at_the_conduction_band_Å3": {"HSE06": -7.9, "DD-r²SCAN": -7.2, "r²SCAN": -7.0}, "slopes_of_the_formation_energy": {"meV_per_%_of_biaxial_strain": {"(0 0 1), (0 1 0), (1 0 0)": {"HSE06": -2, "DD-r²SCAN": -3, "r²SCAN": -3}}, "meV_per_%_of_strain_under_uniaxial_stress": {"[1 1 0], [1 0 -1], [0 1 -1]": {"HSE06": 4, "DD-r²SCAN": 4, "r²SCAN": 5}, "[1 -1 0], [0 1 1], [1 0 1]": {"HSE06": -5, "DD-r²SCAN": -7, "r²SCAN": -7}}}}], "levels": [{"transition": "(+1/-1)", "above_the_valence_band_eV": {"HSE06": 0.29, "DD-r²SCAN": 0.22, "r²SCAN": 0.1}, "growth_of_its_distance_from_the_valence_band_meV_per_GPa": {"HSE06": -28, "DD-r²SCAN": -28, "r²SCAN": -29}, "growth_of_its_distance_from_the_conduction_band_meV_per_GPa": {"HSE06": 79, "DD-r²SCAN": 76, "r²SCAN": 75}}], "agreement_of_the_methods": "Each of the defect's volumes and slopes has 3 methods. Of the 8 that aren't close to zero, they agree on every sign, and their range is a median 4% of the largest size. They agree on the order of the charges' volumes.", "series_in_HSE06": {"hydrostatic_pressure": {"volume_change_%": [-1.5, 0.0, 1.5], "pressure_GPa": [1.12, 0.0, -1.04], "band_gap_eV": [0.796, 0.74, 0.686], "charge_+1": {"change_in_formation_energy_meV": [64, 0, -61], "the_same_at_the_conduction_band_meV": [120, 0, -115], "mean_distance_from_H_to_its_1_nearest_Si_Å": [1.571, 1.576, 1.581], "mean_distance_from_Si_to_its_1_nearest_H_Å": [1.571, 1.576, 1.581]}, "charge_-1": {"change_in_formation_energy_meV": [0, 0, -3], "mean_distance_from_H_to_its_1_nearest_Si_Å": [1.584, 1.58, 1.577], "mean_distance_from_Si_to_its_1_nearest_H_Å": [1.584, 1.58, 1.577]}, "(+1/-1)_above_the_valence_band_eV": [0.259, 0.291, 0.32]}, "biaxial_strain_on_(0 0 1)_unless_another_is_named": {"strain_%": [-2.0, -1.0, 0.0, 1.0, 2.0], "stress_GPa": [-3.05, -1.47, 0.0, 1.36, 2.62], "volume_change_per_unit_strain": 1.3, "band_gap_eV": [0.714, 0.735, 0.74, 0.598, 0.45], "rise_of_the_valence_top_beyond_its_mean_slope_meV": [102, 49, 0, 90, 178], "what_spin–orbit_coupling_would_add_to_that_rise_meV": [1, 1, 0, -35, -53], "charge_+1": {"change_in_formation_energy_meV": [208, 102, 0, 36, 69], "the_same_at_the_conduction_band_meV": [182, 97, 0, -106, -221], "mean_distance_from_H_to_its_1_nearest_Si_Å": [1.566, 1.571, 1.576, 1.581, 1.585], "mean_distance_from_Si_to_its_1_nearest_H_Å": [1.566, 1.571, 1.576, 1.581, 1.585]}, "charge_-1": {"change_in_formation_energy_meV": [-109, -50, 0, -94, -190], "mean_distance_from_H_to_its_1_nearest_Si_Å": [1.586, 1.583, 1.58, 1.578, 1.574], "mean_distance_from_Si_to_its_1_nearest_H_Å": [1.586, 1.583, 1.58, 1.578, 1.574]}, "(+1/-1)_above_the_valence_band_eV": [0.132, 0.215, 0.291, 0.226, 0.161]}, "uniaxial_stress_along_[1 1 0]_unless_another_is_named": {"strain_%": [-1.0, 0.0, 1.0], "stress_GPa": [-1.42, 0.0, 1.35], "volume_change_per_unit_strain": 0.64, "band_gap_eV": [0.639, 0.74, 0.615], "rise_of_the_valence_top_beyond_its_mean_slope_meV": [68, 0, 43], "what_spin–orbit_coupling_would_add_to_that_rise_meV": [-26, 0, -11], "charge_+1": {"direction": ["[1 1 0]", null, "[1 -1 0]"], "change_in_formation_energy_meV": [79, 0, 1], "the_same_at_the_conduction_band_meV": [-22, 0, -125], "mean_distance_from_H_to_its_1_nearest_Si_Å": [1.577, 1.576, 1.581], "mean_distance_from_Si_to_its_1_nearest_H_Å": [1.577, 1.576, 1.581]}, "charge_-1": {"direction": ["[1 1 0]", null, "[1 -1 0]"], "change_in_formation_energy_meV": [-74, 0, -50], "mean_distance_from_H_to_its_1_nearest_Si_Å": [1.583, 1.58, 1.581], "mean_distance_from_Si_to_its_1_nearest_H_Å": [1.583, 1.58, 1.581]}, "(+1/-1)_above_the_valence_band_eV": [0.214, 0.291, 0.265]}}, "run_times": ["HSE06 relaxation and search for lower states of the perfect supercell, in the DFT code (256 atoms): 115 s on one H200.", "HSE06 relaxation and search for lower states, in the DFT code, 2 runs (257 atoms): 126 s each on one H100.", "HSE06 relaxations and searches for lower states under strain of the perfect supercell, in the DFT code (256 atoms): 223 s on one H100.", "HSE06 relaxations and searches for lower states under strain of the perfect supercell, in the DFT code, 3 runs (256 atoms): 217 to 415 s each on one H200.", "HSE06 relaxations and searches for lower states under strain, in the DFT code, 2 runs (257 atoms): 959 to 984 s each on one H100.", "DD-r²SCAN relaxation and search for lower states of the perfect supercell, in the DFT code (256 atoms): 132 s on one H200.", "DD-r²SCAN relaxation and search for lower states, in the DFT code, 2 runs (257 atoms): 152 to 156 s each on one H100.", "r²SCAN relaxation and search for lower states of the perfect supercell, in the DFT code (256 atoms): 295 s on 32 vCPUs (AMD EPYC).", "r²SCAN relaxation and search for lower states, in the DFT code, 2 runs (257 atoms): 469 to 471 s each on 32 vCPUs (AMD EPYC)."]}